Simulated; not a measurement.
{"series": "Defects between the sites in 3C-SiC, at the charge 0", "what_changes": "the guest", "about": "These values are gathered from the members' own records, and the series may have further members that aren't given here. A pair of members is compared in the methods that have both. The methods disagree on it if two put it in opposite orders, each by more than any stated margin, and it's otherwise too close to tell if one is within that margin. Signs are counted likewise. A percentage is null where the mean size is within the margin. Agreement between methods doesn't show that they're right.", "quantities": [{"quantity": "the relaxation volume, in Å³", "methods_and_checks": ["Plane-wave PAW DFT, from supercells' stresses, with each method on its own lattice. Against measurements, and as a share of their mean size, HSE06 missed the volumes of 12 dopants in Si, Ge, GaAs and diamond by 20% on average, the pressure shifts of 16 levels in Si, Ge, GaAs and InP by 19%, and the traceless dipoles of 6 defects in Si and diamond by 26%, with every clear sign right. Most of those levels' shifts are largely the band's own. No other host was checked, and so no oxide or nitride."], "members": [{"member": "an interstitial C", "HSE06": 13.0, "DD-r²SCAN": 13.2, "r²SCAN": 13.2}, {"member": "an interstitial N", "HSE06": 11.4, "DD-r²SCAN": 11.4, "r²SCAN": 11.6}], "agreement": {"margin": 0.7, "all methods": {"on_each_member's_sign": {"agree": 2, "disagree": 0}, "on_each_pair's_order": {"agree": 1, "disagree": 0}}, "DD-r²SCAN against HSE06": {"on_each_member's_sign": {"agree": 2, "disagree": 0}, "on_each_pair's_order": {"agree": 1, "disagree": 0}, "mean_difference": 0.1, "mean_absolute_difference_as_percent_of_the_mean_size": 0.8, "mean_absolute_difference_in_changes_between_members_as_percent_of_their_mean_size": 12.5}, "r²SCAN against HSE06": {"on_each_member's_sign": {"agree": 2, "disagree": 0}, "on_each_pair's_order": {"agree": 1, "disagree": 0}, "mean_difference": 0.2, "mean_absolute_difference_as_percent_of_the_mean_size": 1.6, "mean_absolute_difference_in_changes_between_members_as_percent_of_their_mean_size": 0.0}}}]}